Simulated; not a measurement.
{"formula": "Zr4InSi", "space_group": "P4/mcc", "property": "orbital make-up of the electronic states", "method": {"name": "r²SCAN, with Löwdin's projections of the states", "program": "our DFT code", "known_error": "In our tests on 61 crystals, our DFT code and VASP agreed within 0.05 eV on a centre and 1 point on a share nine times in ten, but another choice of orbitals often changes a share by 10 to 60% of itself, and typically moves a centre by 0.1 eV, or by 0.3 for an early metal's d and 0.7 for a metal's p."}, "notes": ["Our DFT code projects the states on free atoms' orbitals, made orthogonal by Löwdin's method, and our own script averages over energy, so counts and shares are approximate.", "A shell's centre is the mean energy of the middle 80% of its filled states, over all its element's atoms, and its marks are the means around their 10% and 90% points. Its count includes its share of the bonds, so a formally empty shell has one too.", "Energies are from the Fermi level, and states are counted down to −17 eV. A shell may have gaps between its marks, so its centre is a mean and needn't be a level. Weight in a distant band can pull a mark far out, and the centre too.", "Densities of states are of both spins, and are converged to about 5%, except beside narrow peaks and in dips. Those at the Fermi level are averaged over about 0.1 eV, so beside a steep edge they take in its tail.", "The rest of the states lies in shells that aren't named, such as most elements' outer s, or in no orbital, as between the atoms. Most metals' empty p shells aren't projected on, so their neighbours' counts and shares take in part of that weight.", "These states are calculated without spin–orbit coupling, which would split In 5p."], "structure": {"cell": {"a": 6.776, "c": 5.53}, "sites": [["Zr", "8m", 0.1662, 0.36, 0], ["In", "2a", 0, 0, 0.25], ["Si", "2c", 0.5, 0.5, 0.25]], "relaxed_in": "r²SCAN", "starting_structure": "a guess, made by putting other elements into a known structure and scaling its cell"}, "values": {"filled_shells": {"Zr 4d": {"electrons_per_atom": 3.1, "centre_eV": -1.17, "lower_mark_eV": -3.9, "upper_mark_eV": -0.3}, "In 5s": {"electrons_per_atom": 1.1, "centre_eV": -5.97, "lower_mark_eV": -7.6, "upper_mark_eV": -2.1}, "In 5p": {"electrons_per_atom": 2.5, "centre_eV": -2.16, "lower_mark_eV": -5.6, "upper_mark_eV": -0.4}, "Si 3p": {"electrons_per_atom": 3.0, "centre_eV": -2.78, "lower_mark_eV": -5.4, "upper_mark_eV": -1.0}}, "states_at_the_fermi_level_per_eV_per_atom": 0.81, "mean_states_per_eV_per_atom_in_ranges_from_the_fermi_level": {"−1.5 to 0 eV": 1.22, "−0.3 to 0 eV": 0.93, "0 to 0.3 eV": 0.58, "0 to 1.5 eV": 0.58}, "shares_at_the_fermi_level_percent": {"Zr 4d": 78, "In 5p": 8, "Si 3p": 3, "the rest": 11}, "states_at_the_fermi_level_per_eV_per_atom_of_its_element": {"Zr 4d": 0.94, "In 5s": 0.022, "In 5p": 0.37, "Si 3p": 0.14}}, "ground_state": {"method": "r²SCAN", "program": "our DFT code", "energy_above_hull_meV_per_atom": 63, "magnetic_order": "none"}, "notes_on_the_results": {"notes": ["Within 1.5 eV of the Fermi level the density of states, per eV and atom and averaged over about 0.1 eV, is highest (1.90) at −0.45 eV. It stays above half of that from −1.13 to −0.18 eV. Within 1.5 eV of the Fermi level it is lowest (0.37) at +0.35 eV."]}, "run_times": {"this_property": ["Our DFT code, r²SCAN single point with density of states (12 atoms, 252 k-points, 1,200-point k-mesh for the density of states): 23 s on 16 vCPUs (AMD EPYC)."]}}